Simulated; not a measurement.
{"formula": "Ra2LaBiO6", "space_group": "R-3", "property": "orbital make-up of the electronic states", "method": {"name": "r²SCAN, with Löwdin's projections of the states", "program": "our DFT code", "known_error": "In our tests on 61 crystals, our DFT code and VASP agreed within 0.05 eV on a centre and 1 point on a share nine times in ten, but another choice of orbitals often changes a share by 10 to 60% of itself, and typically moves a centre by 0.1 eV, or by 0.3 for an early metal's d and 0.7 for a metal's p."}, "notes": ["Our DFT code projects the states on free atoms' orbitals, made orthogonal by Löwdin's method, and our own script averages over energy, so counts and shares are approximate.", "A shell's centre is the mean energy of the middle 80% of its filled states, over all its element's atoms, and its marks are the means around their 10% and 90% points. Its count includes its share of the bonds, so a formally empty shell has one too.", "What a shell has below the lowest energy that is counted, as in the 2s bands of N, O and F, is left out, so its count can be short.", "Energies are from the valence-band top, and states are counted down to −12 eV, or −17 for Bi 6s. A shell may have gaps between its marks, so its centre is a mean and needn't be a level. Weight in a distant band can pull a mark far out, and the centre too.", "The shares of the highest filled and the lowest empty state are means over any states that are degenerate with them. Those within 0.3 eV can differ, since a flatter band nearby can outweigh that state.", "The rest of the states lies in shells that aren't named, such as most elements' outer s, or in no orbital, as between the atoms. Most metals' empty p shells aren't projected on, so their neighbours' counts and shares take in part of that weight.", "The empty d shell of Ra is projected on for the shares, and not for the counts.", "The d shells of Ra and La are wide enough to take in part of the neighbours' states, so their weight in the filled states can be too high.", "The f shell of La is empty in the free atom, so its count is mixed in from other states, and its weight in the filled states depends much on the projection.", "These states are calculated without spin–orbit coupling, which would split Bi 6p.", "The remaining notes are on the crystal's structure and ground state.", "Nearly all the compounds of Ra from which the hull is built are copies of like elements' compounds, so a missing competing phase is likelier than usual.", "The gap in r²SCAN is typically 20 to 30% too narrow, by our tests."], "structure": {"cell": {"a": 6.308, "c": 15.329}, "sites": [["Ra", "6c", 0, 0, 0.2509], ["La", "3a", 0, 0, 0], ["Bi", "3b", 0, 0, 0.5], ["O", "18f", 0.0203, 0.4697, 0.246]], "relaxed_in": "r²SCAN", "starting_structure": "a guess, made by putting other elements into another crystal's structure, with its cell estimated from like compounds, by learned potentials and a fit to DFT's volumes"}, "values": {"filled_shells": {"La 5d": {"electrons_per_atom": 1.4, "centre_eV": -1.95, "lower_mark_eV": -6.3, "upper_mark_eV": -0.8}, "La 4f": {"electrons_per_atom": 0.3, "centre_eV": -0.94, "lower_mark_eV": -3.3, "upper_mark_eV": -0.3}, "Bi 6s": {"electrons_per_atom": 1.0, "centre_eV": -7.77, "lower_mark_eV": -10.0, "upper_mark_eV": -7.5}, "Bi 6p": {"electrons_per_atom": 1.1, "centre_eV": -3.18, "lower_mark_eV": -3.8, "upper_mark_eV": -2.4}, "O 2p": {"electrons_per_atom": 5.0, "centre_eV": -1.15, "lower_mark_eV": -3.3, "upper_mark_eV": -0.2}}, "shares_within_0.3_eV_of_the_valence_band_top_percent": {"O 2p": 93, "Ra 6d": 2, "La 4f": 1, "the rest": 5}, "shares_within_0.3_eV_of_the_conduction_band_bottom_percent": {"O 2p": 45, "Bi 6s": 31, "La 5d": 13, "La 4f": 1, "Ra 6d": 1, "the rest": 9}, "shares_of_the_highest_filled_state_percent": {"O 2p": 90, "La 4f": 1, "Ra 6d": 1, "the rest": 8}, "shares_of_the_lowest_empty_state_percent": {"O 2p": 43, "Bi 6s": 32, "La 5d": 16, "Ra 6d": 1, "the rest": 9}}, "ground_state": {"method": "r²SCAN", "program": "our DFT code", "energy_above_hull_meV_per_atom": 0, "magnetic_order": "none"}, "run_times": {"this_property": ["Our DFT code, r²SCAN single point with density of states, 2 runs (10 atoms, 5×5×5 k-mesh, 11×11×11 k-mesh for the density of states): 11 s each on 16 vCPUs (AMD EPYC).", "Of these, the runs added for the analysis of the shells (methods run: r²SCAN) used 2.9 vCPU-minutes.", "Of these, the runs added for the analysis of the band edges (methods run: r²SCAN) used 2.9 vCPU-minutes.", "A calculation may also rest on runs that weren't added for it."]}}